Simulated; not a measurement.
{"property": "how strain changes a point defect's energies", "host": "θ-Al2O3", "formula": "Al2O3", "defect": "F on a site of O paired with N on a site of O", "symbol": "F_O–N_O", "method": "Plane-wave PAW DFT, in a supercell of 190 sites with one k-point away from Γ, Gaussian smearing of 0.01 eV and no symmetry, at 0 K and without vibrations, dispersion or spin–orbit coupling. Each charge starts from its own lowest site, structure and spin, which a search of many sites, rebonded shapes and random moves had found in r²SCAN and HSE06, without strain and with an older build. HSE06 relaxed the atoms to 0.005 eV/Å without strain, and to 0.01 at each strain of the series. DD-r²SCAN and r²SCAN each moved the atoms again, without strain. Each method has its own lattice and elastic constants, and its cutoff's middle is 510 eV in HSE06, 570 eV in DD-r²SCAN and 570 eV in r²SCAN. DD-r²SCAN is a dielectric-dependent global hybrid on r²SCAN, whose 33.2% of exact exchange is the inverse of r²SCAN's optical permittivity. Each relaxed cell was searched for lower electronic states, with an open shell's net spin held. A strained one starts from the unstrained structure and magnetic order, so another form may come lower under strain. Dipoles come from the stress less the perfect supercell's, averaged over the defect's own symmetry. Charged formation energies have Kumagai and Oba's correction, with r²SCAN's static permittivity and its slope in the strain. Their dipoles take the band edge's own slope, in place of the program's estimated offset.", "known_error": "Against measurements, and as a share of their mean size, HSE06 missed the volumes of 12 dopants in Si, Ge, GaAs and diamond by 20% on average, the pressure shifts of 16 levels in Si, Ge, GaAs and InP by 19%, and the traceless dipoles of 6 defects in Si and diamond by 26%, with every clear sign right. Most of those levels' shifts are largely the band's own. No other host was checked, and so no oxide or nitride.", "definitions": "Strain and stress are positive in tension. The conventional cell's a lies along x and its b in the plane of x and y, and tensors are listed as xx, yy, zz, yz, xz and xy. The elastic dipole is minus the formation energy's slope in the strain, with the atoms' chemical potentials fixed. The relaxation volume is that energy's slope in the pressure, where 1 Å³ is 6.24 meV/GPa. It's the crystal's change of volume at a fixed number of sites. An atom's listed neighbours are only its nearest, and may leave out bonds that are over about a tenth longer. A charged defect's values depend on where its electrons go, and have the Fermi level tied to the valence band's top unless they name the conduction band. Where a strain splits either edge, dipoles and slopes take its mean, while the series takes the highest valence state and the lowest conduction one. Under biaxial strain the crystal is a film on the named plane with a free face, and under uniaxial stress a bar along the named direction with free sides, both by linear elasticity. The values hold only for the printed form and its copies under the host's symmetry. Any form on an unlike site or along an unlike bond wasn't strained, though it can lie close in energy and have slopes of the other sign.", "notes": ["By the search it can also take the charge +2, at which it wasn't strained.", "All the methods share a supercell and k-point that needn't have the host's symmetry. Where an unpaired electron has nearly equal orbitals to choose from, that can pick one or turn the dipole."], "host_crystal": {"space_group": "C2/m", "a_b_c_Å": {"HSE06": [11.802, 2.908, 5.615], "DD-r²SCAN": [11.706, 2.886, 5.578], "r²SCAN": [11.809, 2.91, 5.621]}, "β_in_HSE06_degrees": 104.1, "volume_per_atom_Å3": {"HSE06": 9.35, "DD-r²SCAN": 9.14, "r²SCAN": 9.37}, "bulk_modulus_GPa": {"HSE06": 203, "DD-r²SCAN": 219, "r²SCAN": 203}, "elastic_constants_in_HSE06_GPa": {"C11": 295, "C12": 123, "C13": 148, "C15": -30, "C22": 427, "C23": 72, "C25": 16, "C33": 443, "C35": 16, "C44": 81, "C46": 23, "C55": 112, "C66": 132}, "band_gap_eV": {"HSE06": 6.6, "DD-r²SCAN": 8.9, "r²SCAN": 5.57}, "gap_under_pressure_meV_per_GPa": {"HSE06": 45.4, "DD-r²SCAN": 45.2, "r²SCAN": 44.9}, "dipole_to_add_per_unit_charge_for_the_conduction_band_in_HSE06_eV": [8.7, 9.1, 10.5, 0.0, -1.7, 0.0]}, "states": [{"charge": 1, "net_spin_μB": 1, "structure_in_HSE06": {"point_group_within_0.04_Å": "1", "in_words": "One N has 3 Al at 1.83 to 1.88 Å, and lies on a site of O, which in the perfect crystal has 3 neighbours at a mean 1.79 Å. One F has 1 Al at 1.80 Å and 2 Al at 2.08 to 2.16 Å, and lies on a site of O, which in the perfect crystal has 3 neighbours at a mean 1.83 Å. The largest moments, in μB, are 0.73 on N.", "nearest_atoms_Å": ["N 1.08 -0.74 -0.46", "F -1.08 0.74 0.46", "Al -0.60 0.71 2.20", "Al 2.10 0.75 -0.16", "Al 2.09 -2.25 -0.17", "Al -0.74 -0.88 -0.92", "Al -0.69 2.27 -0.90"]}, "Bader_charges_and_volumes_in_HSE06": "N -1.70 e and 14.6 Å³; F -0.94 e and 12.1 Å³; the perfect host's Al +2.58 e and 3.3 Å³; the perfect host's O -1.72 e and 13.4 Å³", "elastic_dipole_eV": {"HSE06": [4.5, 8.3, 3.0, 0.3, 1.3, 0.1], "DD-r²SCAN": [4.6, 8.5, 3.1, 0.3, 1.4, 0.1], "r²SCAN": [4.2, 8.1, 2.7, 0.3, 1.2, 0.1]}, "relaxation_volume_Å3": {"HSE06": 4.2, "DD-r²SCAN": 4.0, "r²SCAN": 4.0}, "relaxation_volume_with_the_Fermi_level_at_the_conduction_band_Å3": {"HSE06": 11.4, "DD-r²SCAN": 11.2, "r²SCAN": 11.1}, "slopes_of_the_formation_energy": {"meV_per_%_of_biaxial_strain": {"(0 0 1)": {"HSE06": -114, "DD-r²SCAN": -118, "r²SCAN": -111}}, "meV_per_%_of_strain_under_uniaxial_stress": {"[1 0 0]": {"HSE06": -19, "DD-r²SCAN": -20, "r²SCAN": -18}}}}, {"charge": 0, "net_spin_μB": 0, "structure_in_HSE06": {"point_group_within_0.1_Å": "m", "in_words": "One N has 4 Al at 1.82 to 1.91 Å, and lies on a site of O, which in the perfect crystal has 4 neighbours at a mean 1.93 Å. One F has 1 Al at 1.76 Å, and lies 0.21 Å from a site of O, which in the perfect crystal has 3 neighbours at a mean 1.83 Å.", "nearest_atoms_Å": ["N 0.27 0.00 -1.30", "F -0.27 0.00 1.30", "Al 0.25 0.00 2.98", "Al 1.55 0.00 -2.59", "Al 0.17 1.53 -0.20", "Al 0.17 -1.53 -0.20", "Al -1.50 0.00 -2.01"]}, "Bader_charges_and_volumes_in_HSE06": "N -2.41 e and 15.1 Å³; F -0.94 e and 12.4 Å³", "elastic_dipole_eV": {"HSE06": [5.3, 6.6, 4.5, 0.0, 0.3, 0.0], "DD-r²SCAN": [5.5, 6.8, 4.6, 0.0, 0.4, 0.0], "r²SCAN": [5.2, 6.3, 4.3, 0.0, 0.4, 0.0]}, "relaxation_volume_Å3": {"HSE06": 4.3, "DD-r²SCAN": 4.2, "r²SCAN": 4.2}, "slopes_of_the_formation_energy": {"meV_per_%_of_biaxial_strain": {"(0 0 1)": {"HSE06": -97, "DD-r²SCAN": -101, "r²SCAN": -94}}, "meV_per_%_of_strain_under_uniaxial_stress": {"[1 0 0]": {"HSE06": -24, "DD-r²SCAN": -26, "r²SCAN": -24}}}}, {"charge": -2, "net_spin_μB": 0, "structure_in_HSE06": {"point_group_within_0.1_Å": "m", "in_words": "One N has 4 Al at 1.81 to 1.90 Å, and lies on a site of O, which in the perfect crystal has 4 neighbours at a mean 1.93 Å. One F lies between the sites, with 2 Al at 1.83 Å. A site of O, which in the perfect crystal has 3 neighbours at a mean 1.83 Å, is empty, with 1 Al at 1.56 Å and 2 Al at 1.90 to 1.91 Å from its middle.", "nearest_atoms_Å": ["N 0.83 0.00 -1.55", "F -1.20 0.00 0.69", "Al 0.83 0.00 2.35", "Al 2.12 0.00 -2.83", "Al -2.37 1.38 0.36", "Al -2.37 -1.37 0.36", "Al -0.91 0.00 -2.27", "Al 0.73 1.45 -0.33", "Al 0.72 -1.45 -0.32"]}, "Bader_charges_and_volumes_in_HSE06": "N -2.46 e and 15.4 Å³; F -0.97 e and 9.8 Å³", "elastic_dipole_eV": {"HSE06": [13.2, 12.8, 10.0, 0.0, -2.8, 0.0], "DD-r²SCAN": [14.1, 13.6, 10.6, 0.0, -2.7, 0.0], "r²SCAN": [13.9, 13.0, 9.9, 0.0, -2.5, 0.0]}, "relaxation_volume_Å3": {"HSE06": 9.6, "DD-r²SCAN": 9.4, "r²SCAN": 9.8}, "relaxation_volume_with_the_Fermi_level_at_the_conduction_band_Å3": {"HSE06": -5.0, "DD-r²SCAN": -5.0, "r²SCAN": -4.5}, "slopes_of_the_formation_energy": {"meV_per_%_of_biaxial_strain": {"(0 0 1)": {"HSE06": -205, "DD-r²SCAN": -217, "r²SCAN": -214}}, "meV_per_%_of_strain_under_uniaxial_stress": {"[1 0 0]": {"HSE06": -60, "DD-r²SCAN": -66, "r²SCAN": -67}}}}], "levels": [{"transition": "(+1/0)", "notes": ["These charges' lowest forms are different centres, on unlike sites, along unlike axes or with their parts exchanged. So this level and its shifts hold only if the defect can move from one to the other."], "above_the_valence_band_eV": {"HSE06": 1.85, "DD-r²SCAN": 3.14, "r²SCAN": 1.1}, "growth_of_its_distance_from_the_valence_band_meV_per_GPa": {"HSE06": 1, "DD-r²SCAN": 1, "r²SCAN": 1}, "growth_of_its_distance_from_the_conduction_band_meV_per_GPa": {"HSE06": 44, "DD-r²SCAN": 44, "r²SCAN": 43}}, {"transition": "(0/-2)", "notes": ["In r²SCAN it lies outside the gap."], "above_the_valence_band_eV": {"HSE06": 6.47, "DD-r²SCAN": 7.84, "r²SCAN": 5.67}, "growth_of_its_distance_from_the_valence_band_meV_per_GPa": {"HSE06": 16, "DD-r²SCAN": 16, "r²SCAN": 18}, "growth_of_its_distance_from_the_conduction_band_meV_per_GPa": {"HSE06": 29, "DD-r²SCAN": 29, "r²SCAN": 27}}], "agreement_of_the_methods": "Each of the defect's volumes and slopes has 3 methods. Of the 14 that aren't close to zero, they agree on every sign, and their range is a median 6% of the largest size. They agree on the order of the charges' volumes.", "series_in_HSE06": {"hydrostatic_pressure": {"volume_change_%": [-1.5, 0.0, 1.5], "pressure_GPa": [3.14, 0.0, -2.96], "band_gap_eV": [6.74, 6.601, 6.464], "charge_+1": {"change_in_formation_energy_meV": [79, 0, -81], "the_same_at_the_conduction_band_meV": [218, 0, -217], "mean_distance_from_N_to_its_3_nearest_Al_Å": [1.843, 1.851, 1.859], "mean_distance_from_F_to_its_1_nearest_Al_Å": [1.797, 1.802, 1.805]}, "charge_0": {"change_in_formation_energy_meV": [83, 0, -83], "mean_distance_from_N_to_its_4_nearest_Al_Å": [1.866, 1.875, 1.884], "mean_distance_from_F_to_its_1_nearest_Al_Å": [1.755, 1.758, 1.761]}, "charge_-2": {"change_in_formation_energy_meV": [184, 0, -182], "mean_distance_from_N_to_its_4_nearest_Al_Å": [1.865, 1.875, 1.884], "mean_distance_from_F_to_its_2_nearest_Al_Å": [1.834, 1.834, 1.834]}, "(+1/0)_between_different_centres_above_the_valence_band_eV": [1.852, 1.847, 1.845], "(0/-2)_above_the_valence_band_eV": [6.522, 6.472, 6.422]}, "biaxial_strain_on_(0 0 1)": {"strain_%": [-2.0, -1.0, 0.0, 1.0, 2.0], "stress_GPa": [-8.42, -4.26, 0.0, 4.25, 8.42], "volume_change_per_unit_strain": 1.5, "band_gap_eV": [6.832, 6.719, 6.601, 6.475, 6.341], "rise_of_the_valence_top_beyond_its_mean_slope_meV": [-4, 0, 0, 0, -1], "charge_+1": {"change_in_formation_energy_meV": [208, 110, 0, -118, -243], "the_same_at_the_conduction_band_meV": [439, 229, 0, -244, -502], "mean_distance_from_N_to_its_3_nearest_Al_Å": [1.832, 1.841, 1.851, 1.862, 1.873], "mean_distance_from_F_to_its_1_nearest_Al_Å": [1.806, 1.804, 1.802, 1.799, 1.796]}, "charge_0": {"change_in_formation_energy_meV": [204, 99, 0, -95, -187], "mean_distance_from_N_to_its_4_nearest_Al_Å": [1.856, 1.865, 1.875, 1.885, 1.895], "mean_distance_from_F_to_its_1_nearest_Al_Å": [1.763, 1.761, 1.758, 1.756, 1.754]}, "charge_-2": {"change_in_formation_energy_meV": [437, 209, 0, -203, -406], "mean_distance_from_N_to_its_4_nearest_Al_Å": [1.856, 1.865, 1.875, 1.884, 1.895], "mean_distance_from_F_to_its_2_nearest_Al_Å": [1.821, 1.828, 1.834, 1.839, 1.844]}, "(+1/0)_between_different_centres_above_the_valence_band_eV": [1.843, 1.836, 1.847, 1.871, 1.903], "(0/-2)_above_the_valence_band_eV": [6.589, 6.527, 6.472, 6.418, 6.362], "notes": ["At +2%, (0/-2) lies in the conduction band, so the charge -2 isn't stable in the gap there, though the supercell holds it."]}, "uniaxial_stress_along_[1 0 0]": {"strain_%": [-1.0, 0.0, 1.0], "stress_GPa": [-2.06, 0.0, 2.1], "volume_change_per_unit_strain": 0.44, "band_gap_eV": [6.627, 6.601, 6.574], "charge_+1": {"change_in_formation_energy_meV": [18, 0, -21], "the_same_at_the_conduction_band_meV": [44, 0, -47], "mean_distance_from_N_to_its_3_nearest_Al_Å": [1.847, 1.851, 1.855], "mean_distance_from_F_to_its_1_nearest_Al_Å": [1.799, 1.802, 1.805]}, "charge_0": {"change_in_formation_energy_meV": [24, 0, -24], "mean_distance_from_N_to_its_4_nearest_Al_Å": [1.873, 1.875, 1.877], "mean_distance_from_F_to_its_1_nearest_Al_Å": [1.757, 1.758, 1.76]}, "charge_-2": {"change_in_formation_energy_meV": [66, 0, -58], "mean_distance_from_N_to_its_4_nearest_Al_Å": [1.872, 1.875, 1.877], "mean_distance_from_F_to_its_2_nearest_Al_Å": [1.836, 1.834, 1.833]}, "(+1/0)_between_different_centres_above_the_valence_band_eV": [1.854, 1.847, 1.844], "(0/-2)_above_the_valence_band_eV": [6.493, 6.472, 6.455]}}, "run_times": ["HSE06 relaxation and search for lower states of the perfect supercell, in the DFT code (190 atoms): 25 s on one H200.", "HSE06 relaxation and search for lower states, in the DFT code, 3 runs (190 atoms): 29 to 36 s each on one H100.", "HSE06 relaxations and searches for lower states under strain of the perfect supercell, in the DFT code, 3 runs (190 atoms): 43 to 73 s each on one H200.", "HSE06 relaxations and searches for lower states under strain, in the DFT code, 3 runs (190 atoms): 145 to 165 s each on one H100.", "DD-r²SCAN relaxation and search for lower states of the perfect supercell, in the DFT code (190 atoms): 34 s on one H200.", "DD-r²SCAN relaxation and search for lower states, in the DFT code, 3 runs (190 atoms): 37 to 41 s each on one H100.", "r²SCAN relaxation and search for lower states of the perfect supercell, in the DFT code (190 atoms): 121 s on 8 vCPUs (AMD EPYC).", "r²SCAN relaxation and search for lower states, in the DFT code, 3 runs (190 atoms): 161 to 983 s each on 8 vCPUs (Intel Xeon)."]}